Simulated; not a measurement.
{"film": "amorphous InGaZnO₄ of low density (4.75 g/cm³)", "defect": "an added O₂ molecule", "series": "O₂ molecules in amorphous InGaZnO₄ of low density (4.75 g/cm³), from site to site", "method": "Plane-wave PAW DFT in our DFT code, at the one k-point (¼, ¼, ¼) and at the film's own fixed lattice. r²SCAN found the structures, with the middle of a smooth cutoff at 330 eV in the searches and then at 540 eV. HSE06, DD-PBE0 and HISS are single points at those structures, at 510 eV. DD-PBE0 has 1/ε∞ = 0.337 of exact exchange, by the film's calculated ε∞, and HISS is a double range-separated hybrid. An even number of electrons was relaxed without spin, and then tested for a lower magnetic state in r²SCAN, but not in the hybrids. \"HSE06, relaxed\" is no single point, but has each structure converged again in HSE06. At each charge DFT relaxed starting structures about the site. Where a first round of those gave a form of the wanted sort, with an even number of electrons, a learned potential proposed more. The lowest form of that sort was taken, which needn't be the lowest in the cell. Where hops were searched, it then settled, step by step, into any lower minimum that it reaches with its charge kept, either over less than 0.2 eV or, if that minimum is no hop away, by a way no higher than its lowest hop. The film wasn't annealed about it. The two added O stay bonded: as a molecule at 0, a superoxide at −1 and a peroxide at −2. Unlike other even forms, the molecule was relaxed with spin, as a triplet, and has to keep at least 1.4 of its spin of 2 on its own atoms. Two separate added O may lie lower, and so may the charge −4, as two oxide ions. The first starts lay within about 3.5 Å of the chosen O, and were followed wherever they relaxed to. No dispersion correction was added, which would lower a molecule's energy in the film. Its turning and rattling are treated as harmonic vibrations, which is crude in a wide void. A hop moves the defect by over 1.5 Å, or changes which anions are bonded to each other. It keeps its charge all the way, and in r²SCAN has a barrier back of at least 0.15 eV. Ways on which the charge leaves for a band weren't aimed at, and don't count. A hop may only cross the void that it's in, and leaving that can take several times as much, so the lowest doesn't show how mobile it is. It starts beside its cell's widest void, so the barriers to leaving that are probably higher than those between narrower places. Only the triplet's moves to other voids were aimed at, and at most sites only to those in which the molecule has at least 1.6 of its spin. That shuts out narrow voids, and any where it shares its spin with the film's O. A way counts if it keeps 1.4 at every minimum, though it may have less at a saddle. Splitting, or bonding to the film's O as a singlet, may be easier. A hop's barrier is r²SCAN's highest saddle over the start, with no zero-point energy or correction for images. Where it has several, those within 0.1 eV of that one were tested too, and some lower ones, as where its prefactor is large. Its rate adds the waiting time over any of them that lengthens the wait by a quarter or more in some method. An untested one may still be the slowest. A rate is along that one way, and counts no time in any minimum but the start. A hop's end may fall further. A single hop may be undone, so these aren't the activation energies of diffusion. Climbing-image nudged elastic bands (NEBs) ran towards the likeliest neighbouring minima. A saddle was sought at each hump, and any that converged was relaxed down both sides, until saddles, or NEBs with no hump, joined the two ends, or a few rounds had run. The lowest hops found are given, with each sort of end in turn. Rates are from harmonic transition-state theory with quantum modes and no thermal expansion, times Skodje and Truhlar's tunnelling factor for a parabolic barrier. A prefactor is one saddle's rate divided by exp(−barrier/kT), so it includes the zero-point energy, which the barrier leaves out. Every method's rate has r²SCAN's prefactor, in which any other mode within 15 cm⁻¹ of zero counts as 15. The modes are the whole cell's, at the lower cutoff. Structures and charges are r²SCAN's. A way that was still unjoined after a few rounds of NEBs was dropped, unless those put it under every joined hop, in which case more were run. In, Ga and Zn count as bonded to O, F or N within 2.65, 2.35 and 2.5 Å, and to Cl within 0.35 more. Two anions are bonded within 2.1 Å, or 2.3 with Cl. A metal's count of O leaves out an added O₂. Its bond to O is broken or made if it passes that length by 0.15 Å on both sides.", "film's_making": "The film is modelled by 8 cubic, periodic and stoichiometric cells of 168 atoms, with no surface and no hydrogen of their own. A learned potential cooled each from a melt, at 10 K/ps from 1,900 to 700 K, in a swollen box that it then released, which left it less dense, with wider voids. r²SCAN relaxed the cells to zero pressure, though a cube keeps a shear stress of about 1 GPa, and aged them: it put a vacancy (neutral, and +2) or a proton at each O, or a hydride beside each metal atom, relaxed, undid that and relaxed again, and kept any form that was over 0.04 eV lower with no O–O or metal–metal bond. A wider search can still find lower ones. A sputtered or ALD film isn't made so, and its structure may differ.", "known_errors": "At 14 sites of seven such defects in two compositions, r²SCAN's search was repeated with about twice the starts and paths. Two, of F and Cl in an O's place, found lower starts and hadn't ended. Of the others' 14 lowest barriers, eight stayed within 0.05 eV, and six fell, by 3 to 23%, so a lower hop is often missed. Converged again in cells four times as large, in r²SCAN at the lower cutoff, 13 barriers moved by 0.06 eV (root mean square; 4% of their mean), and one of them by about 20%. Another, which moves 26 atoms, didn't converge there. At the same structures, 94 r²SCAN barriers, none of them O₂'s, differed in VASP by 0.05 eV (root mean square; 4% of their mean), and the oxide ion's by 9%. Against the RPA at the same structures, 131 barriers of F, Cl, N₂ and the oxide ion differed by 8% in r²SCAN, 4% in HSE06, 5% in DD-PBE0 and 14% in HISS (root mean squares, over their mean of 1.3 eV). These defects' prefactors weren't tested, and nor was the harmonic approximation.", "lab_check": "We know of no measured barrier or rate that is surely this defect's, so these values are unchecked.", "cell": {"atoms": "In24 Ga24 Zn24 O96", "side_Å": 13.98, "film's_density_g/cm³": 4.75}, "site": "cell 8, site 75, an O that was chosen beside its cell's widest void, though its defect then led to a lower form of the cell", "charges": [{"charge": "0", "start": {"it_is": "a triplet O₂ molecule", "bonds": ["O–O at 1.206 Å"], "its_anions": [{"atom": "O", "its_metals_(and_how_many_O_each_has)": "Zn at 2.42 Å (3 O)", "Bader_charge_e": -0.07, "spin": 0.91}, {"atom": "O", "its_metals_(and_how_many_O_each_has)": "none", "Bader_charge_e": 0.05, "spin": 1.03}]}, "other_charges'_lowest_forms,_with_electrons_at_the_conduction_edge": {"−1": {"away_Å": 1.3, "over_this_start,_with_that_move_but_no_barrier_eV": {"r²SCAN": -0.22, "HSE06": -0.43, "DD-PBE0": -1.06, "HISS": -0.84}}, "−2": {"away_Å": 7.1, "over_this_start,_with_that_move_but_no_barrier_eV": {"r²SCAN": -0.44, "HSE06": -0.7, "DD-PBE0": -1.88, "HISS": -1.39}}}, "search": "84 relaxations at neighbouring places, 17 NEBs and 7 saddles, some of which may be the same", "hops": "None with a converged saddle, and its charge and spin kept all the way, was found within about 3.5 eV, which doesn't show that there is none.", "notes": ["It also shifts to and from a neighbouring place, over less than 0.2 eV and with too low a barrier back to count as a hop.", "In r²SCAN, HSE06, DD-PBE0 and HISS, another charge's lowest form lies under this one, so it may sooner change its charge in a film that has free electrons. Doing so in place may take more."]}], "note_on_the_runs": "A run of rough relaxations has up to four, with the time of all and the steps of the longest.", "run_times": ["rough r²SCAN relaxations of a search, in our DFT code, 21 runs (170 atoms): 1,087 to 4,169 s each on 8 vCPUs (AMD EPYC, AMD EPYC 9755, Intel Xeon).", "rough r²SCAN bands, with their saddles and descents, in our DFT code, 17 runs (170 atoms): 357 to 4,779 s each on 8 vCPUs (AMD EPYC, AMD EPYC 9755, Intel Xeon)."]}